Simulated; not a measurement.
{"formula": "RaAc2PdO5", "space_group": "P4/mbm", "property": "effective masses", "method": {"name": "r²SCAN without spin–orbit coupling or phonons, as the bare bands' conductivity masses, averaged over each edge's carriers at 300 K", "program": "The DFT code and BoltzTraP2 26.3.1"}, "notes": ["A carrier's mass is the harmonic mean over directions.", "The distance to the next band is the least at one k-point, among the states within 0.1 eV of the edge.", "Spin–orbit coupling on its heavy atoms can change the masses markedly.", "Coordinates of k are in the reciprocal axes of the conventional cell.", "The remaining notes are on the crystal's structure and ground state.", "Nearly all the compounds of Ra from which the hull is built are copies of like elements' compounds, so a missing competing phase is likelier than usual.", "In our tests on compounds of Rh, Ir, Pd, Pt or Au with oxygen or a halogen, the gap in r²SCAN was typically 30 to 50% narrower than HSE06's, which may itself be too wide."], "caution": "Some of these results are doubtful; see the notes after them.", "structure": {"cell": {"a": 7.141, "c": 6.033}, "sites": [["Ra", "2a", 0, 0, 0], ["Pd", "2d", 0, 0.5, 0], ["Ac", "4h", 0.1748, 0.6748, 0.5], ["O", "2b", 0, 0, 0.5], ["O", "8k", 0.3614, 0.8614, 0.242]], "relaxed_in": "r²SCAN", "starting_structure": "a guess, made by putting other elements into another crystal's structure, with its cell estimated from like compounds, by learned potentials and a fit to DFT's volumes"}, "values": {"electron_mass_mₑ": 4.7, "electron_masses_by_direction_mₑ": {"in the ab plane": 3.8, "along c": 9.2}, "electron_density_of_states_mass_mₑ": 15, "effective_density_of_conduction_states_at_300_K_per_cm3": 1.4e+21, "conduction_bottom_at": "near k = (0.25, 0.25, 0.5)", "distance_to_the_next_conduction_band_eV": 0.0, "hole_mass_mₑ": 3.5, "hole_masses_by_direction_mₑ": {"in the ab plane": 7.1, "along c": 1.8}, "hole_density_of_states_mass_mₑ": 5.8, "effective_density_of_valence_states_at_300_K_per_cm3": 3.5e+20, "valence_top_at": "Z", "distance_to_the_next_valence_band_eV": 0.0}, "ground_state": {"method": "r²SCAN", "program": "dft", "energy_above_hull_meV_per_atom": 0, "magnetic_order": "none"}, "notes_on_the_results": {"on_the_method": {"known_error": "We have no test on bands as narrow as its electrons' and holes', whose masses depend strongly on the functional, and whose real carriers often hop as small polarons."}}, "run_times": {"this_property": ["r²SCAN single point with band energies, 3 runs (18 atoms, 36 k-points): from 24 s (bands at 1 k-point) to 50 s (bands at 27 k-points) on 4 vCPUs (Intel Xeon), summing to 1.8 min.", "r²SCAN single point with band energies, 4 runs (18 atoms, 36 k-points): from 31 s (bands at 149 k-points) to 80 s (bands at 320 k-points) on 16 vCPUs (Intel Xeon), summing to 3.9 min.", "BoltzTraP2, band interpolation and Boltzmann transport (18 atoms, 8 bands, 394 irreducible k-points): 7 s on 4 vCPUs (AMD EPYC).", "Together these used 70 vCPU-minutes."]}}